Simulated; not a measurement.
{"property": "nucleation of a metal on a surface: a small cluster, flat against heaped", "metal": "W", "atoms": 5, "substrate": "bare β-Mo₂N(001)", "series": ["W clusters on bare β-Mo₂N(001), by the number of atoms", "Clusters of 5 atoms on bare β-Mo₂N(001), by the metal", "Clusters of 5 W atoms, by the substrate"], "slab": "The slab was cut from the bulk crystal, with 4 atomic layers. The lowest 2 are held at the bulk's places. Its cell has 96 atoms. In r²SCAN+rVV10 this slab is slightly lower with weak magnetic moments, which may be an artefact of the functional.", "method": "Plane-wave PAW DFT, with a dipole correction, a 3×3 k-mesh and 0.15 eV of Gaussian smearing, from which the energies are extrapolated to none. PBEsol (cutoff 510 eV) chose the structures. r²SCAN+rVV10 (510 eV) and RPBE (510 eV) relaxed those again wherever they give a value, with no wider search. All are on r²SCAN+rVV10's lattice. In the DFT code each final energy had a search for lower electronic states with collinear spins, which doesn't try every magnetic order. There is no spin–orbit, zero-point or thermal term, and no vibrations were calculated. The free atom is in each method's lowest state, which needn't be the real atom's.", "search": "The learned potentials PET-MAD-S v1.6.0 and PET-OMat-S v1.0.0 (with D3) and a third one relaxed 470 random, grown and altered starts, and any that split or came within 4.3 Å of its periodic image was dropped. PBEsol at 450 eV on a 2×2 k-mesh shifted off Γ began to relax 25 of their low structures, and went on with 9, of which 3 had the full settings. A potential also chose some of the relaxations' steps, but every structure here ends on DFT's own forces (at most 0.06 eV/Å, or 0.08 in the other relaxed methods).", "definitions": "A cluster is heaped if an atom sits on top of others, or stands over 1.2 Å above one and clearly further from the slab, so an upright one counts. Any other is called flat, and can be tilted, puckered or even three-dimensional. Either may be a saddle. One under which a bond of the slab has parted counts apart, as reacted. Reactions, alloying and defects weren't searched for. But for their difference, the energies are of the lower of flat and heaped, and a positive binding is a gain.", "known_errors": "This method missed our own marks against measurements. In r²SCAN+rVV10, dimers' binding on metals had a median error of 47% (0.09 eV; always guessing the measured median gives 34%), too strong in 6 of 14, with the right sign in 10 of 11 changes over 0.1 eV. Lone atoms' binding, nearly all on metals, had a median error of 26% (0.53 eV; always guessing the measured median gives 15%), too strong in 21 of 26, with the right sign in 48 of 62 changes over 0.1 eV. Whether the flat cluster of six is the lower gave the observed wetting in 50 of 59 pairs, and wrongly said 'wets' in 9 and 'does not wet' in 0, while guessing that metals alone are wetted gets 50. No nitride, silica or passivated face was among these. A search of twice the effort from another seed, on 25 random pairs of this sort, ended over 0.1 eV lower for 8 of 129 structures and as much higher for 1 (by at most 1.2 eV, or 11% of that one's binding against free atoms). It found 6 forms that the first hadn't, and missed 3. With a denser mesh (and a metal one layer thicker) or a wider sheet, the binding per atom of 12 clusters of four against free atoms moved by at most 0.09 eV (2%). Heaped less flat moved by at most 0.11 eV (10% of its mean size), but for one case whose new search missed the lowest heap, by 2.0 eV.", "doubts": ["Some of these results are doubtful; see the notes after them."], "energies_eV": {"heaped less flat, for the whole cluster (positive if flat is lower)": {"PBEsol": -0.1, "r²SCAN+rVV10": -0.19, "RPBE": -0.41}, "binding per atom, against lone adatoms": {"PBEsol": 0.9, "r²SCAN+rVV10": 1.07, "RPBE": 1.08}, "binding of the last atom, against a lone adatom": {"PBEsol": 1.14, "r²SCAN+rVV10": 1.48, "RPBE": 1.53}, "energy per atom over the bulk metal": {"PBEsol": 1.87, "r²SCAN+rVV10": 1.96, "RPBE": 1.87}, "binding per atom, against free atoms": {"PBEsol": 7.27, "r²SCAN+rVV10": 6.39, "RPBE": 5.79}, "binding against two clusters, of 3 and 2 atoms": {"PBEsol": 2.37, "r²SCAN+rVV10": 2.57, "RPBE": 2.78}}, "agreement_on_the_sign": {"heaped less flat, for the whole cluster (positive if flat is lower)": "all 3 methods agree", "binding per atom, against lone adatoms": "all 3 methods agree"}, "reacted_over_the_lowest_intact_in_PBEsol_eV": -0.6, "structures_in_PBEsol": {"surface_cell_ang": [[12.01, 0.0], [0.0, 12.01]], "flat": {"shape": "planar", "raised_atoms": 0, "distances_between_neighbours_ang": [2.44, 2.48, 2.51, 2.65, 2.69, 3.08], "each_atom's_nearest_in_the_slab_ang": ["N 2.06", "Mo 2.60, Mo 2.66, Mo 2.71, Mo 2.77", "N 2.01", "Mo 2.60, Mo 2.65, Mo 2.72, Mo 2.88", "Mo 2.37, Mo 2.49"], "heights_over_the_clean_slab's_highest_atom_but_H_ang": [1.77, 1.27, 1.56, 1.42, 1.46], "largest_move_of_a_slab_atom_but_H_ang": 0.41, "bader_charge_e": 0.25, "atoms'_Hirshfeld_moments_muB": [0.0, 0.0, 0.0, 0.0, 0.0], "moment_of_the_cell_muB": 0.0, "work_function_eV": 4.2, "binding_within_the_cluster_lifted_off_and_frozen_eV": 17.45, "binding_of_that_frozen_cluster_to_the_slab_eV": 18.81, "distance_to_its_periodic_image_ang": 6.7, "atoms_from_its_middle_ang": ["W -1.33 1.83 0.27", "W -1.71 -0.57 -0.23", "W 0.77 -0.41 0.06", "W 1.06 2.22 -0.07", "W 1.21 -3.07 -0.03"], "nearest_slab_atoms_ang": ["N 1.23 -0.47 -1.89", "N -1.97 2.53 -1.56", "Mo 2.56 -2.11 -1.72", "Mo -0.49 -2.32 -1.70", "Mo -0.33 0.99 -1.97", "Mo 2.69 1.06 -1.75", "Mo -3.39 0.84 -1.74", "Mo -0.28 3.91 -1.73", "Mo -3.41 -2.08 -1.81", "Mo 2.61 3.94 -1.78", "Mo 2.56 -4.95 -1.74", "Mo -0.34 -5.09 -1.79", "Mo -1.97 -0.66 -3.56"]}, "heaped": {"shape": "three-dimensional", "raised_atoms": 1, "distances_between_neighbours_ang": [2.44, 2.44, 2.56, 2.56, 2.57, 2.57, 2.65, 2.66], "each_atom's_nearest_in_the_slab_ang": ["Mo 2.61, Mo 2.70, Mo 2.70, Mo 2.92", "N 2.03", "Mo 2.60, Mo 2.71, Mo 2.71, Mo 2.94", "Mo 3.77", "N 2.03"], "heights_over_the_clean_slab's_highest_atom_but_H_ang": [1.43, 1.69, 1.44, 3.36, 1.69], "largest_move_of_a_slab_atom_but_H_ang": 0.31, "bader_charge_e": 0.53, "atoms'_Hirshfeld_moments_muB": [0.0, 0.0, 0.0, 0.0, 0.0], "moment_of_the_cell_muB": 0.0, "work_function_eV": 4.05, "binding_within_the_cluster_lifted_off_and_frozen_eV": 22.02, "binding_of_that_frozen_cluster_to_the_slab_eV": 14.34, "distance_to_its_periodic_image_ang": 9.5, "atoms_from_its_middle_ang": ["W 1.29 1.29 -0.49", "W 1.25 -1.26 -0.23", "W -1.30 -1.30 -0.48", "W 0.01 0.01 1.44", "W -1.26 1.25 -0.23"], "nearest_slab_atoms_ang": ["N 1.55 -1.57 -2.22", "N -1.57 1.56 -2.22", "Mo -0.01 -0.01 -2.33", "Mo 3.06 0.10 -2.15", "Mo 0.10 3.06 -2.15", "Mo -0.11 -3.07 -2.15", "Mo -3.07 -0.11 -2.15", "Mo 2.97 2.97 -2.20", "Mo -2.98 -2.98 -2.20", "Mo 3.03 -3.04 -2.28", "Mo -3.04 3.03 -2.28"]}, "reacted": {"shape": "planar", "distances_between_neighbours_ang": [2.55, 2.61, 2.62, 2.65, 2.66], "each_atom's_nearest_in_the_slab_ang": ["N 1.91", "Mo 2.54, Mo 2.56, Mo 2.80, Mo 2.88", "N 1.99", "Mo 2.56, Mo 2.62, Mo 2.65, Mo 2.73", "Mo 2.39, Mo 2.49"], "heights_over_the_clean_slab's_highest_atom_but_H_ang": [1.34, 1.37, 1.52, 1.18, 1.44], "slab_bonds_parted": {"Mo–N": 3}, "largest_move_of_a_slab_atom_but_H_ang": 1.88, "bader_charge_e": 0.25, "atoms'_Hirshfeld_moments_muB": [0.0, 0.0, 0.0, 0.0, 0.0], "moment_of_the_cell_muB": 0.0, "work_function_eV": 4.21, "distance_to_its_periodic_image_ang": 6.8, "atoms_from_its_middle_ang": ["W 2.10 -1.57 -0.03", "W 2.11 1.05 0.00", "W -0.54 0.90 0.15", "W -0.55 -1.63 -0.19", "W -3.12 1.26 0.07"], "nearest_slab_atoms_ang": ["N 3.96 -1.92 -0.31", "N -0.54 1.33 -1.79", "Mo -2.16 2.65 -1.63", "Mo -2.34 -0.43 -1.58", "Mo 0.94 -0.27 -1.86", "Mo 1.04 2.71 -1.58", "Mo 0.82 -3.41 -1.61", "Mo -2.11 -3.33 -1.65", "Mo 4.02 -0.28 -1.57", "Mo 3.87 2.64 -1.63", "Mo -4.99 2.65 -1.63", "Mo 3.99 -3.28 -1.67", "Mo -5.09 -0.26 -1.69", "Mo -0.65 -1.93 -3.42"]}}, "lone_adatom": {"binding_against_the_free_atom_eV": {"PBEsol": 6.37, "r²SCAN+rVV10": 5.32, "RPBE": 4.71}, "in_PBEsol": {"each_atom's_nearest_in_the_slab_ang": ["Mo 2.49, Mo 2.49, Mo 2.52, Mo 2.52"], "heights_over_the_clean_slab's_highest_atom_but_H_ang": [1.06], "largest_move_of_a_slab_atom_but_H_ang": 0.12, "bader_charge_e": -0.15, "atoms'_Hirshfeld_moments_muB": [0.0], "moment_of_the_cell_muB": 0.0, "work_function_eV": 3.85}}, "free_atom's_unpaired_electrons": {"PBEsol": 6.0, "r²SCAN+rVV10": 6.0, "RPBE": 6.0}, "bulk_metal_cohesive_energy_eV": {"PBEsol": 9.14, "r²SCAN+rVV10": 8.35, "RPBE": 7.66}, "clean_slab_in_PBEsol": {"work_function_eV": 3.91}, "other_runs": "Those of the lone adatom, the clean slab and the other references are in this pair's record of two atoms, and each smaller cluster's in its own.", "notes_on_the_results": {"doubts": ["With 1, 2, 3, 4 and 5 W a reacted structure lies lower in PBEsol, so the intact ones that the energies use are only metastable.", "The clean slab is magnetic in r²SCAN+rVV10, which may be an artefact, and the energies there include whatever of that magnetism the metal quenches."]}, "run_times": ["relaxations with a learned potential, and not DFT, 5 runs (101 atoms): 1 to 20 s each on one shared H100.", "search for a cluster's structures on the learned potential PET-MAD-S v1.6.0 (101 atoms): 895 s on 8 vCPUs (AMD EPYC).", "search for a cluster's structures on the learned potential PET-OMat-S v1.0.0 (101 atoms): 742 s on 8 vCPUs (AMD EPYC).", "PBEsol points of a first look at a cluster, in the DFT code, 9 runs (101 atoms): 126 to 340 s each on 16 vCPUs (AMD EPYC, AMD EPYC 9755, Intel Xeon).", "PBEsol points of a first look at a cluster (first steps chosen on PET-MAD-S v1.6.0, corrected to them), in the DFT code, 8 runs (101 atoms): 148 to 638 s each on 16 vCPUs (AMD EPYC, AMD EPYC 9755, Intel Xeon, Intel Xeon 6975P-C).", "PBEsol points of a first look at a cluster (first steps chosen on PET-OMat-S v1.0.0, corrected to them), in the DFT code, 8 runs (101 atoms): 138 to 417 s each on 16 vCPUs (AMD EPYC, AMD EPYC 9755, Intel Xeon, Intel Xeon 6975P-C).", "PBEsol points that relax a cluster (first steps chosen on PET-MAD-S v1.6.0, corrected to them), in the DFT code, 3 runs (101 atoms): 342 to 538 s each on 8 vCPUs (AMD EPYC 9755, Intel Xeon).", "PBEsol points that relax a cluster (first steps chosen on PET-OMat-S v1.0.0, corrected to them), in the DFT code, 4 runs (101 atoms): 281 to 2,260 s each on 8 vCPUs (AMD EPYC 9755, Intel Xeon).", "PBEsol points that relax a cluster, in the DFT code, 2 runs (101 atoms): 214 to 372 s each on 8 vCPUs (AMD EPYC 9755, Intel Xeon).", "PBEsol points that relax a cluster, with the search for lower states (first steps chosen on PET-MAD-S v1.6.0, corrected to them), in the DFT code, 2 runs (101 atoms): 967 to 1,272 s each on 32 vCPUs (AMD EPYC 9755).", "PBEsol points that relax a cluster, with the search for lower states, in the DFT code (101 atoms): 420 s on 32 vCPUs (AMD EPYC).", "r²SCAN+rVV10 points that relax a cluster, with the search for lower states (first steps chosen on PET-MAD-S v1.6.0, corrected to them), in the DFT code (101 atoms): 1,602 s on 32 vCPUs (Intel Xeon).", "RPBE points that relax a cluster, with the search for lower states (first steps chosen on PET-MAD-S v1.6.0, corrected to them), in the DFT code (101 atoms): 1,113 s on 32 vCPUs (Intel Xeon).", "PBEsol single points of a cluster lifted off its slab, with the search for lower states, in the DFT code, 2 runs (5 atoms): 98 to 113 s each on 8 vCPUs (AMD EPYC 9755, Intel Xeon).", "r²SCAN+rVV10 points that relax a cluster, with the search for lower states, in the DFT code (101 atoms): 1,347 s on 32 vCPUs (Intel Xeon).", "RPBE points that relax a cluster, with the search for lower states, in the DFT code (101 atoms): 1,858 s on 32 vCPUs (Intel Xeon)."]}